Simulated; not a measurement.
{"title": "A surface atom hands back one end group and leaves with two (the surface: diamond(111), with one H on each top C atom; the site: 1; the atom's end groups: H₃; the atom's bonds to the solid: 1; the earlier steps: 2 × H₂; the group that moves: H)", "sort": "a surface atom hands back one end group and leaves with two", "series": [{"series": "A surface atom hands back one end group and leaves with two (the atom's end groups: H₃; the atom's bonds to the solid: 1; the earlier steps: 2 × H₂; the group that moves: H)", "what_changes": "the surface and its site", "here": "diamond(111), with one H on each top C atom; site 1; (*C)CH₃"}], "method": "The structures were to be converged with r²SCAN+rVV10 on a slab, in VASP 6.6.1, after any search for them with a learned potential.", "no_result": "The step wasn't searched, since the product of the earlier step (*C)₂CH₂ + H₂(g) → (*C)CH₃ + *CH rearranged as it relaxed. ", "run_times": ["search for the lowest product with the learned potential PET-MAD and D3(BJ), 3 runs (130 to 132 atoms): 200 to 552 s each on 16 vCPUs (AMD EPYC, Intel Xeon).", "r²SCAN+rVV10 relaxation in VASP, with the learned potential PET-MAD choosing the steps, 5 runs (128 to 132 atoms): 259 to 496 s each on 32 vCPUs (AMD EPYC).", "r²SCAN+rVV10 single point in VASP, after a rough start in RPBE, 5 runs (128 to 132 atoms): 220 to 363 s each on 32 vCPUs (AMD EPYC, Intel Xeon).", "r²SCAN+rVV10 relaxation of a molecule in VASP, with the learned potential PET-MAD choosing the steps (2 atoms): 75 s on 8 vCPUs (AMD EPYC).", "r²SCAN+rVV10 single point of a molecule in VASP, after a rough start in RPBE (2 atoms): 89 s on 8 vCPUs (AMD EPYC)."]}